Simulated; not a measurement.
{"formula": "Gd3Bi5O12", "space_group": "I-43m", "property": "band gap", "method": {"name": "HSE06, without phonons or spin–orbit coupling, but for the values that name the coupling", "program": "dft", "known_error": "In our tests on 150 semiconductors to which it gave 1 to 4 eV, HSE06 missed the measured gap by 0.3 eV on average, and was up to about 1 eV too narrow in ionic ones."}, "notes": ["HSE06's band edges were sought on its k-mesh, at points where the ground state's bands lie at or near their edges, and where its own levels pointed to a narrower gap. So a place that symmetry doesn't fix is usually taken from those bands, and is only rough.", "That is with the moments along c, and is only an estimate, since a magnet's band edges may be other states in the two methods.", "Coordinates of k are in the reciprocal axes of the conventional cell.", "The remaining notes are on the crystal's structure and ground state.", "r²SCAN can choose the wrong magnetic order, or give one to a crystal that really has none."], "caution": "The crystal's structure or ground state is in some doubt; see the notes after the results.", "structure": {"cell": {"a": 11.077}, "sites": [["Gd", "12d", 0.25, 0.5, 0], ["Bi", "8c", 0.24, 0.24, 0.24], ["Bi", "12e", 0.2811, 0, 0], ["O", "24g", 0.1048, 0.1048, 0.395], ["O", "24g", 0.1374, 0.1374, 0.6561]], "relaxed_in": "r²SCAN", "starting_structure": "a guess, made by putting other elements into a known structure and scaling its cell"}, "values": {"band_gap_eV": 3.86, "gap_type": "direct", "valence_top_at": "near k = (0.25, 0.25, 0.23)", "conduction_bottom_at": "near k = (0.25, 0.25, 0.23)", "least_direct_gap_eV": 3.86, "band_gap_with_spin_orbit_eV": 3.76}, "ground_state": {"method": "r²SCAN", "program": "dft", "energy_above_hull_meV_per_atom": 0, "band_gap_eV": 3.17, "band_gap_with_spin_orbit_eV": 3.07, "magnetic_order": "ferrimagnetic", "kind_of_order_is_decided_in_this_method": false}, "notes_on_the_results": {"notes": ["Both edges belong to the majority spin.", "The valence bands are as high at Γ, to within 0.01 eV.", "The gap with spin–orbit coupling is HSE06's, less the 0.10 eV that the coupling takes from the gap in r²SCAN on this structure.", "The remaining notes are on the crystal's structure and ground state.", "The magnetic order is undecided, since the lowest states are too close to rank with confidence.", "The gap depends on the order: in r²SCAN and on the same k-points, another state, with opposed spins and no net moment, has a gap that is 0.06 eV wider.", "The ground state's band edges weren't searched for again with spin–orbit coupling, so its gap with that may be too wide."]}, "run_times": {"this_property": ["HSE06 single point with band energies (40 atoms, 2×2×2 k-mesh, bands at 3 k-points, spin-polarised): 1.8 min on 32 vCPUs (AMD EPYC)."]}}